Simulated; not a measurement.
{"formula": "CmSeBr", "space_group": "P2_1/c", "property": "orbital make-up of the electronic states", "method": {"name": "r²SCAN+rVV10, with Löwdin's projections of the states", "program": "our DFT code", "known_error": "In our tests on 61 crystals, our DFT code and VASP agreed within 0.05 eV on a centre and 1 point on a share nine times in ten, but another choice of orbitals often changes a share by 10 to 60% of itself, and typically moves a centre by 0.1 eV, or by 0.3 for an early metal's d and 0.7 for a metal's p."}, "notes": ["Our DFT code projects the states on free atoms' orbitals, made orthogonal by Löwdin's method, and our own script averages over energy, so counts and shares are approximate.", "A shell's centre is the mean energy of the middle 80% of its filled states, over all its element's atoms, and its marks are the means around their 10% and 90% points. Its count includes its share of the bonds, so a formally empty shell has one too.", "Energies are from the valence-band top, and states are counted down to −12 eV, or −17 for Cm 6d, Se 4p and Br 4p. A shell may have gaps between its marks, so its centre is a mean and needn't be a level. Weight in a distant band can pull a mark far out, and the centre too.", "In reality the 5f states of Cm are much changed by spin–orbit coupling and by correlation, which are left out, so their figures are only a rough guide.", "The shares of the highest filled and the lowest empty state are means over any states that are degenerate with them. Those within 0.3 eV can differ, since a flatter band nearby can outweigh that state.", "The rest of the states lies in shells that aren't named, such as most elements' outer s, or in no orbital, as between the atoms. Most metals' empty p shells aren't projected on, so their neighbours' counts and shares take in part of that weight.", "The d shell of Cm is wide enough to take in part of the neighbours' states, so its weight in the filled states can be too high.", "These states are calculated without spin–orbit coupling, which would split Br 4p and Se 4p.", "The remaining notes are on the crystal's structure and ground state.", "Nearly all the compounds of Cm from which the hull is built are copies of like elements' compounds, so a missing competing phase is likelier than usual.", "The gap in r²SCAN+rVV10 is typically 20 to 30% too narrow, by our tests.", "With spin–orbit coupling a gap in r²SCAN+rVV10 is usually too narrow, so it needn't be nearer the real one than the gap without.", "r²SCAN+rVV10 can choose the wrong magnetic order, or give one to a crystal that really has none."], "values": {"filled_shells": {"Cm 6d": {"electrons_per_atom": 1.8, "centre_eV": null, "lower_mark_eV": null, "upper_mark_eV": -1.0}, "Cm 5f": {"electrons_per_atom": 7.1, "centre_eV": -2.74, "lower_mark_eV": -3.1, "upper_mark_eV": -2.0}, "Se 4p": {"electrons_per_atom": 4.6, "centre_eV": -1.74, "lower_mark_eV": -3.4, "upper_mark_eV": -0.5}, "Br 4p": {"electrons_per_atom": 5.3, "centre_eV": -2.96, "lower_mark_eV": -4.2, "upper_mark_eV": -1.5}}, "shares_within_0.3_eV_of_the_valence_band_top_percent": {"Se 4p": 76, "Cm 6d": 9, "Cm 5f": 9, "Br 4p": 4, "the rest": 2}, "shares_within_0.3_eV_of_the_conduction_band_bottom_percent": {"Cm 5f": 91, "Cm 6d": 6, "the rest": 2}, "shares_of_the_highest_filled_state_percent": {"Se 4p": 80, "Cm 6d": 9, "Cm 5f": 9, "Br 4p": 1, "the rest": 2}, "shares_of_the_lowest_empty_state_percent": {"Cm 5f": 76, "Cm 6d": 19, "Br 4p": 1, "the rest": 3}}, "structure": {"cell": {"a": 6.983, "b": 7.169, "c": 7.144, "beta": 99.73}, "sites": [["Cm", "4e", 0.187, 0.0455, 0.2937], ["Se", "4e", 0.0686, 0.7383, 0.5093], ["Br", "4e", 0.4237, 0.1352, 0.6903]], "relaxed_in": "r²SCAN+rVV10", "starting_structure": "a guess, made by putting other elements into another crystal's structure, with its cell estimated from like compounds, by learned potentials and a fit to DFT's volumes"}, "ground_state": {"method": "r²SCAN+rVV10", "program": "our DFT code", "energy_above_hull_meV_per_atom": 16, "magnetic_order": "antiferromagnetic"}, "notes_on_the_results": {"notes": ["Part of Cm 6d lies far down, among the s bands, which pull its lower mark down to −12.7 eV, and can pull its centre too, which comes out at −3.71 eV, so neither is given as a value."]}, "run_times": {"this_property": ["Our DFT code, r²SCAN+rVV10 single point with density of states (12 atoms, 4×4×4 k-mesh, 8×8×8 k-mesh for the density of states, spin-polarised): 4.7 min on 16 vCPUs (Intel Xeon)."]}}